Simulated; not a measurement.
{"series": "Selective deposition: each precursor on a layer of AcOH [acetic acid] on bare W(110)", "what_changes": "the precursor", "about": "These values are gathered from the members' own records, and the series may have further members that aren't given here. A pair of members is compared in the methods that have both. The methods disagree on it if two put it in opposite orders, each by more than any stated margin, and it's otherwise too close to tell if one is within that margin. Signs are counted likewise. A percentage is null where the mean size is within the margin. Agreement between methods doesn't show that they're right.", "quantities": [{"quantity": "the whole precursor's adsorption energy on the full layer, in eV", "methods_and_checks": ["Plane-wave PAW DFT on slabs in the DFT code. Learned potentials proposed the structures, r²SCAN+rVV10 converged them, and any other method is a single point on those. Energies have no zero-point terms. Each member has the fastest of its searched reactions, by transition-state theory at 250 °C and 10 Pa, so the sort can change along the series. A product can fall back until its by-product leaves, or until a further step uses it up, which is assumed to take a second. An H atom that splits off an arriving molecule on a metal is assumed not to return. The layer is one packing in a small periodic cell, on an ideal slab, and a missing molecule repeats in every cell. A real layer has a range of gaps, and boundaries and dirt, and can spread aside to make room. A co-reactant can also change it, as by hydrolysing a silane's remaining ligands. So these numbers don't say whether a real film grows. No barrier in a layer has been checked against a measurement. Forty cases on layers were searched again, from another seed and with twice the effort. In r²SCAN+rVV10, 76 bound states moved by 0.06 eV on average (5% of the binding), and three were lower by 0.2 to 0.9 eV. 126 reactions' tops moved by 0.15 eV (13% of their mean distance from the gas's level): 12 were lower by 0.2 to 1.3 eV, and 14 higher by 0.2 to 1.0. So the fastest rate at 250 °C moved over a hundredfold on 17 of 75 faces. Both searches share their potentials and their rules for sites, and can miss the same path. These are calculated steps on ideal slabs, and no forecast of whether or where a film grows, even where the methods agree. A rule that we built on such steps called 22 of 50 published cases of selective deposition rightly (44%), where always saying “no selectivity” gets 25."], "members": [{"member": "Hf(MeCp)₂Me₂ [dimethylbis(methylcyclopentadienyl)hafnium]", "r²SCAN+rVV10": -0.48, "rev-vdW-DF2": -0.4, "optB88-vdW": -0.62}, {"member": "Hf(NEtMe)₄ [tetrakis(ethylmethylamido)hafnium]", "r²SCAN+rVV10": -0.69, "rev-vdW-DF2": -0.57, "optB88-vdW": -0.89}, {"member": "Hf(NMe₂)₄ [tetrakis(dimethylamido)hafnium]", "r²SCAN+rVV10": -0.6, "rev-vdW-DF2": -0.51, "optB88-vdW": -0.77}, {"member": "Hf(NO₃)₄ [tetrakis(nitrato)hafnium]", "note": "It's held by a transfer of charge, with no bond, and so this depends on its coverage.", "r²SCAN+rVV10": -0.93, "rev-vdW-DF2": -0.89, "optB88-vdW": -1.13}, {"member": "Hf(OiPr)₄ [tetraisopropoxohafnium]", "r²SCAN+rVV10": -0.9, "optB88-vdW": -1.16}, {"member": "Hf(OtBu)₄ [tetrakis(tert-butoxo)hafnium]", "rev-vdW-DF2": -0.62, "optB88-vdW": -1.02}, {"member": "HfCl₄ [hafnium tetrachloride]", "r²SCAN+rVV10": -1.03, "rev-vdW-DF2": -0.8, "optB88-vdW": -1.0}, {"member": "HfCp(NMe₂)₃ [(cyclopentadienyl)tris(dimethylamido)hafnium]", "r²SCAN+rVV10": -0.61, "rev-vdW-DF2": -0.51, "optB88-vdW": -0.79}, {"member": "HfCp(OMe)₃ [(cyclopentadienyl)trimethoxohafnium]", "r²SCAN+rVV10": -0.58, "rev-vdW-DF2": -0.47, "optB88-vdW": -0.7}, {"member": "HfCpCl₃ [trichloro(cyclopentadienyl)hafnium]", "r²SCAN+rVV10": -0.58, "rev-vdW-DF2": -0.51, "optB88-vdW": -0.69}, {"member": "HfCp₂Cl₂ [dichlorobis(cyclopentadienyl)hafnium]", "r²SCAN+rVV10": -0.55, "rev-vdW-DF2": -0.46, "optB88-vdW": -0.66}, {"member": "Mo(CO)₆ [hexacarbonylmolybdenum]", "r²SCAN+rVV10": -0.39, "rev-vdW-DF2": -0.31, "optB88-vdW": -0.48}, {"member": "Mo(C₆H₆)₂ [bis(benzene)molybdenum]", "r²SCAN+rVV10": -0.45, "rev-vdW-DF2": -0.36, "optB88-vdW": -0.53}, {"member": "Mo(MeCp)(CO)₂(NO) [dicarbonyl(methylcyclopentadienyl)(nitrosyl)molybdenum]", "r²SCAN+rVV10": -0.53, "optB88-vdW": -0.65}, {"member": "Mo(NMe₂)₄ [tetrakis(dimethylamido)molybdenum]", "r²SCAN+rVV10": -0.55, "rev-vdW-DF2": -0.47, "optB88-vdW": -0.72}, {"member": "Mo(NtBu)₂(NMe₂)₂ [bis(tert-butylimido)bis(dimethylamido)molybdenum]", "r²SCAN+rVV10": -0.69, "rev-vdW-DF2": -0.57, "optB88-vdW": -0.9}, {"member": "Mo(cht)(CO)₃ [tricarbonyl(cycloheptatriene)molybdenum]", "r²SCAN+rVV10": -0.67, "rev-vdW-DF2": -0.57, "optB88-vdW": -0.78}, {"member": "MoCl₅ [molybdenum pentachloride]", "note": "It's held by a transfer of charge, with no bond, and so this depends on its coverage.", "r²SCAN+rVV10": -1.84, "rev-vdW-DF2": -1.46, "optB88-vdW": -1.68}, {"member": "MoCp₂H₂ [bis(cyclopentadienyl)dihydridomolybdenum]", "r²SCAN+rVV10": -0.51, "optB88-vdW": -0.61}, {"member": "MoF₆ [molybdenum hexafluoride]", "note": "It's held by a transfer of charge, with no bond, and so this depends on its coverage.", "r²SCAN+rVV10": -1.72, "rev-vdW-DF2": -1.46, "optB88-vdW": -1.64}, {"member": "MoOF₄ [tetrafluorooxomolybdenum]", "note": "It's held by a transfer of charge, with no bond, and so this depends on its coverage.", "r²SCAN+rVV10": -1.5, "rev-vdW-DF2": -1.23, "optB88-vdW": -1.42}, {"member": "MoO₂Br₂ [dibromodioxomolybdenum]", "note": "It's held by a transfer of charge, with no bond, and so this depends on its coverage.", "r²SCAN+rVV10": -0.88, "rev-vdW-DF2": -0.76, "optB88-vdW": -0.91}, {"member": "MoO₂Cl₂ [dichlorodioxomolybdenum]", "note": "It's held by a transfer of charge, with no bond, and so this depends on its coverage.", "r²SCAN+rVV10": -0.83, "rev-vdW-DF2": -0.73, "optB88-vdW": -0.87}, {"member": "Ru(EtCp)₂ [bis(ethylcyclopentadienyl)ruthenium]", "r²SCAN+rVV10": -0.6, "rev-vdW-DF2": -0.51, "optB88-vdW": -0.74}, {"member": "Ru(tmm)(CO)₃ [tricarbonyl(trimethylenemethane)ruthenium]", "r²SCAN+rVV10": -0.4, "rev-vdW-DF2": -0.31, "optB88-vdW": -0.48}, {"member": "WF₆ [tungsten hexafluoride]", "note": "It's held by a transfer of charge, with no bond, and so this depends on its coverage.", "r²SCAN+rVV10": -0.99, "rev-vdW-DF2": -0.88, "optB88-vdW": -1.04}, {"member": "Zr(NMe₂)₄ [tetrakis(dimethylamido)zirconium]", "r²SCAN+rVV10": -0.61, "rev-vdW-DF2": -0.51, "optB88-vdW": -0.78}]}, {"quantity": "the energy of the fastest reaction's top on the full layer, from the reactants, in eV"}, {"quantity": "the whole precursor's adsorption energy on the layer with one molecule missing, in eV", "methods_and_checks": ["Plane-wave PAW DFT on slabs in the DFT code. Learned potentials proposed the structures, r²SCAN+rVV10 converged them, and any other method is a single point on those. Energies have no zero-point terms. Each member has the fastest of its searched reactions, by transition-state theory at 250 °C and 10 Pa, so the sort can change along the series. A product can fall back until its by-product leaves, or until a further step uses it up, which is assumed to take a second. An H atom that splits off an arriving molecule on a metal is assumed not to return. The layer is one packing in a small periodic cell, on an ideal slab, and a missing molecule repeats in every cell. A real layer has a range of gaps, and boundaries and dirt, and can spread aside to make room. A co-reactant can also change it, as by hydrolysing a silane's remaining ligands. So these numbers don't say whether a real film grows. No barrier in a layer has been checked against a measurement. Forty cases on layers were searched again, from another seed and with twice the effort. In r²SCAN+rVV10, 76 bound states moved by 0.06 eV on average (5% of the binding), and three were lower by 0.2 to 0.9 eV. 126 reactions' tops moved by 0.15 eV (13% of their mean distance from the gas's level): 12 were lower by 0.2 to 1.3 eV, and 14 higher by 0.2 to 1.0. So the fastest rate at 250 °C moved over a hundredfold on 17 of 75 faces. Both searches share their potentials and their rules for sites, and can miss the same path. These are calculated steps on ideal slabs, and no forecast of whether or where a film grows, even where the methods agree. A rule that we built on such steps called 22 of 50 published cases of selective deposition rightly (44%), where always saying “no selectivity” gets 25."], "members": [{"member": "Hf(MeCp)₂Me₂ [dimethylbis(methylcyclopentadienyl)hafnium]", "r²SCAN+rVV10": -0.46, "rev-vdW-DF2": -0.39, "optB88-vdW": -0.61}, {"member": "Hf(NEtMe)₄ [tetrakis(ethylmethylamido)hafnium]", "r²SCAN+rVV10": -0.6, "rev-vdW-DF2": -0.49, "optB88-vdW": -0.78}, {"member": "Hf(NMe₂)₄ [tetrakis(dimethylamido)hafnium]", "r²SCAN+rVV10": -0.54, "rev-vdW-DF2": -0.44, "optB88-vdW": -0.7}, {"member": "Hf(NO₃)₄ [tetrakis(nitrato)hafnium]", "note": "It's held by a transfer of charge, with no bond, and so this depends on its coverage.", "r²SCAN+rVV10": -1.07, "rev-vdW-DF2": -1.04, "optB88-vdW": -1.27}, {"member": "Hf(OiPr)₄ [tetraisopropoxohafnium]", "r²SCAN+rVV10": -0.76, "rev-vdW-DF2": -0.64, "optB88-vdW": -1.02}, {"member": "Hf(OtBu)₄ [tetrakis(tert-butoxo)hafnium]", "r²SCAN+rVV10": -0.64, "rev-vdW-DF2": -0.52, "optB88-vdW": -0.89}, {"member": "HfCl₄ [hafnium tetrachloride]", "note": "The full layer's own pose binds less well without the missing molecule.", "r²SCAN+rVV10": -0.37, "rev-vdW-DF2": -0.32, "optB88-vdW": -0.47}, {"member": "HfCp(NMe₂)₃ [(cyclopentadienyl)tris(dimethylamido)hafnium]", "r²SCAN+rVV10": -0.51, "rev-vdW-DF2": -0.42, "optB88-vdW": -0.67}, {"member": "HfCp(OMe)₃ [(cyclopentadienyl)trimethoxohafnium]", "r²SCAN+rVV10": -0.48, "rev-vdW-DF2": -0.38, "optB88-vdW": -0.59}, {"member": "HfCpCl₃ [trichloro(cyclopentadienyl)hafnium]", "note": "The full layer's own pose binds less well without the missing molecule.", "r²SCAN+rVV10": -0.42, "rev-vdW-DF2": -0.35, "optB88-vdW": -0.54}, {"member": "HfCp₂Cl₂ [dichlorobis(cyclopentadienyl)hafnium]", "r²SCAN+rVV10": -0.44, "rev-vdW-DF2": -0.38, "optB88-vdW": -0.56}, {"member": "Mo(CO)₆ [hexacarbonylmolybdenum]", "r²SCAN+rVV10": -0.37, "rev-vdW-DF2": -0.31, "optB88-vdW": -0.46}, {"member": "Mo(C₆H₆)₂ [bis(benzene)molybdenum]", "r²SCAN+rVV10": -0.4, "rev-vdW-DF2": -0.31, "optB88-vdW": -0.47}, {"member": "Mo(MeCp)(CO)₂(NO) [dicarbonyl(methylcyclopentadienyl)(nitrosyl)molybdenum]", "r²SCAN+rVV10": -0.49, "rev-vdW-DF2": -0.42, "optB88-vdW": -0.62}, {"member": "Mo(NMe₂)₄ [tetrakis(dimethylamido)molybdenum]", "r²SCAN+rVV10": -0.47, "rev-vdW-DF2": -0.38, "optB88-vdW": -0.6}, {"member": "Mo(NtBu)₂(NMe₂)₂ [bis(tert-butylimido)bis(dimethylamido)molybdenum]", "r²SCAN+rVV10": -0.61, "rev-vdW-DF2": -0.5, "optB88-vdW": -0.82}, {"member": "Mo(cht)(CO)₃ [tricarbonyl(cycloheptatriene)molybdenum]", "r²SCAN+rVV10": -0.54, "rev-vdW-DF2": -0.45, "optB88-vdW": -0.65}, {"member": "MoCl₅ [molybdenum pentachloride]", "note": "It's held by a transfer of charge, with no bond, and so this depends on its coverage.", "r²SCAN+rVV10": -2.07, "rev-vdW-DF2": -1.67, "optB88-vdW": -1.88}, {"member": "MoCp₂H₂ [bis(cyclopentadienyl)dihydridomolybdenum]", "r²SCAN+rVV10": -0.44, "rev-vdW-DF2": -0.37, "optB88-vdW": -0.56}, {"member": "MoF₆ [molybdenum hexafluoride]", "note": "It's held by a transfer of charge, with no bond, and so this depends on its coverage.", "r²SCAN+rVV10": -1.99, "rev-vdW-DF2": -1.58, "optB88-vdW": -1.81}, {"member": "MoOF₄ [tetrafluorooxomolybdenum]", "r²SCAN+rVV10": -2.13, "rev-vdW-DF2": -1.0, "optB88-vdW": -1.24}, {"member": "MoO₂Br₂ [dibromodioxomolybdenum]", "note": "It's held by a transfer of charge, with no bond, and so this depends on its coverage.", "r²SCAN+rVV10": -1.0, "rev-vdW-DF2": -0.86, "optB88-vdW": -1.01}, {"member": "MoO₂Cl₂ [dichlorodioxomolybdenum]", "r²SCAN+rVV10": -1.6, "rev-vdW-DF2": -0.94, "optB88-vdW": -1.19}, {"member": "Ru(EtCp)₂ [bis(ethylcyclopentadienyl)ruthenium]", "r²SCAN+rVV10": -0.46, "rev-vdW-DF2": -0.36, "optB88-vdW": -0.54}, {"member": "Ru(tmm)(CO)₃ [tricarbonyl(trimethylenemethane)ruthenium]", "r²SCAN+rVV10": -0.34, "rev-vdW-DF2": -0.26, "optB88-vdW": -0.41}, {"member": "WF₆ [tungsten hexafluoride]", "note": "It's held by a transfer of charge, with no bond, and so this depends on its coverage.", "r²SCAN+rVV10": -1.12, "rev-vdW-DF2": -0.99, "optB88-vdW": -1.14}, {"member": "Zr(NMe₂)₄ [tetrakis(dimethylamido)zirconium]", "r²SCAN+rVV10": -0.56, "rev-vdW-DF2": -0.46, "optB88-vdW": -0.73}]}, {"quantity": "the energy of the fastest reaction's top on the layer with one molecule missing, from the reactants, in eV"}]}